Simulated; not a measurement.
{"formula": "Zr6NiC4", "space_group": "Cmcm", "property": "plasma frequency and Fermi velocity", "method": {"name": "r²SCAN", "program": "The DFT code and BoltzTraP2 26.3.1", "known_error": "In our tests on 28 metals, its plasma frequencies missed the measured ones by 13% in the median and were mostly too high, most of all in the magnets Fe and FeSn, at 1.7 and 2.6 times the measured."}, "notes": ["BoltzTraP2 interpolated the bands from 342 irreducible k-points. The sums over the Fermi surface are at 300 K, without spin–orbit coupling. The plasma frequency is Drude's, unscreened. All electrons are taken to have one mean free path λ, which isn't calculated. Correlations that make electrons heavier are left out."], "structure": {"cell": {"a": 3.348, "b": 11.097, "c": 17.533}, "sites": [["Zr", "4a", 0, 0, 0], ["Zr", "4c", 0, 0.1663, 0.25], ["Zr", "8f", 0, 0.2759, 0.5786], ["Zr", "8f", 0, 0.4579, 0.1542], ["Ni", "4c", 0, 0.8369, 0.25], ["C", "8f", 0, 0.0894, 0.1234], ["C", "8f", 0, 0.3612, 0.0405]], "relaxed_in": "r²SCAN", "starting_structure": "a guess, made by putting other elements into a known structure and scaling its cell"}, "values": {"plasma_frequency_eV": 2.74, "rms_fermi_velocity_1e5_m_per_s": 3.8, "resistivity_times_mean_free_path_1e-16_ohm_m2": 26.7, "lowest_plasma_frequency_eV": 1.7, "highest_plasma_frequency_eV": 3.56, "resistivity_times_mean_free_path_along_best_axis_1e-16_ohm_m2": 16.0, "resistivity_times_mean_free_path_along_worst_axis_1e-16_ohm_m2": 59.8}, "ground_state": {"method": "r²SCAN", "program": "dft", "energy_above_hull_meV_per_atom": 11, "magnetic_order": "none"}, "notes_on_the_results": {"notes": ["The plasma frequency is 3.56 eV along a, 2.63 along b and 1.70 along c, with a root mean square of 2.74. On their own k-mesh, these sums have 0.29 states per eV and atom at the Fermi level.", "The resistivity times λ is 16.0 × 10⁻¹⁶ Ω m² along a, 30.1 along b and 59.8 along c, with a harmonic mean of 26.7."]}, "run_times": {"this_property": ["r²SCAN single point with band energies, 5 runs (22 atoms, 160 k-points): from 12 s (bands at 72 k-points) to 36 s (bands at 320 k-points) on 16 vCPUs, summing to 2.3 min.", "BoltzTraP2, band interpolation and Boltzmann transport, 3 runs (22 atoms): from 3 s (8 bands, 72 irreducible k-points) to 4 s (9 bands, 342 irreducible k-points) on 4 vCPUs (AMD EPYC), summing to 10 s.", "Together these used 38 vCPU-minutes."]}}